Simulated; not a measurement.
{"property": "how strain changes a point defect's energies", "host": "crystalline InGaZnO4 with Ga and Zn ordered", "formula": "InGaZnO4", "defect": "Ga on a site of Zn paired with Li on a site of Zn", "symbol": "Ga_Zn–Li_Zn", "method": "Plane-wave PAW DFT, in a supercell of 168 sites with one k-point away from Γ, Gaussian smearing of 0.01 eV and no symmetry, at 0 K and without vibrations, dispersion or spin–orbit coupling. Each charge starts from its own lowest site, structure and spin, which a search of many sites, rebonded shapes and random moves had found in r²SCAN and HSE06, without strain and with an older build. HSE06 relaxed the atoms to 0.005 eV/Å without strain, and to 0.01 at each strain of the series. DD-r²SCAN, r²SCAN and HSEsol each moved the atoms again, without strain. Each method has its own lattice and elastic constants, and its cutoff's middle is 510 eV in HSE06, 570 eV in DD-r²SCAN, 570 eV in r²SCAN and 570 eV in HSEsol. DD-r²SCAN is a dielectric-dependent global hybrid on r²SCAN, whose 24.7% of exact exchange is the inverse of r²SCAN's optical permittivity. Each relaxed cell was searched for lower electronic states, with an open shell's net spin held. A strained one starts from the unstrained structure and magnetic order, so another form may come lower under strain. Dipoles come from the stress less the perfect supercell's, averaged over the defect's own symmetry. Charged formation energies have Kumagai and Oba's correction, with r²SCAN's static permittivity and its slope in the strain. Their dipoles take the band edge's own slope, in place of the program's estimated offset.", "known_error": "Against measurements, and as a share of their mean size, HSE06 missed the volumes of 12 dopants in Si, Ge, GaAs and diamond by 20% on average, the pressure shifts of 16 levels in Si, Ge, GaAs and InP by 19%, and the traceless dipoles of 6 defects in Si and diamond by 26%, with every clear sign right. Most of those levels' shifts are largely the band's own. No other host was checked, and so no oxide or nitride.", "definitions": "Strain and stress are positive in tension. The conventional cell's a lies along x and its b in the plane of x and y, and tensors are listed as xx, yy, zz, yz, xz and xy. The elastic dipole is minus the formation energy's slope in the strain, with the atoms' chemical potentials fixed. The relaxation volume is that energy's slope in the pressure, where 1 Å³ is 6.24 meV/GPa. It's the crystal's change of volume at a fixed number of sites. An atom's listed neighbours are only its nearest, and may leave out bonds that are over about a tenth longer. A charged defect's values depend on where its electrons go, and have the Fermi level tied to the valence band's top unless they name the conduction band. Where a strain splits either edge, dipoles and slopes take its mean, while the series takes the highest valence state and the lowest conduction one. Under biaxial strain the crystal is a film on the named plane with a free face, and under uniaxial stress a bar along the named direction with free sides, both by linear elasticity. The values hold only for the printed form and its copies under the host's symmetry. Any form on an unlike site or along an unlike bond wasn't strained, though it can lie close in energy and have slopes of the other sign.", "notes": ["All the methods share a supercell and k-point that needn't have the host's symmetry. Where an unpaired electron has nearly equal orbitals to choose from, that can pick one or turn the dipole.", "r²SCAN has no value for the charge +1, since a carrier spread over the supercell."], "host_crystal": {"space_group": "P2/m", "a_b_c_Å": {"HSE06": [5.751, 3.292, 8.862], "DD-r²SCAN": [5.718, 3.272, 8.774], "r²SCAN": [5.758, 3.296, 8.828], "HSEsol": [5.709, 3.269, 8.758]}, "β_in_HSE06_degrees": 103.1, "volume_per_atom_Å3": {"HSE06": 11.67, "DD-r²SCAN": 11.42, "r²SCAN": 11.65, "HSEsol": 11.37}, "bulk_modulus_GPa": {"HSE06": 171, "DD-r²SCAN": 189, "r²SCAN": 176, "HSEsol": 187}, "elastic_constants_in_HSE06_GPa": {"C11": 278, "C12": 146, "C13": 133, "C15": 8, "C22": 283, "C23": 132, "C25": -10, "C33": 206, "C35": 2, "C44": 73, "C46": -11, "C55": 71, "C66": 66}, "band_gap_eV": {"HSE06": 3.03, "DD-r²SCAN": 4.2, "r²SCAN": 1.79, "HSEsol": 3.04}, "gap_under_pressure_meV_per_GPa": {"HSE06": 23.1, "DD-r²SCAN": 23.0, "r²SCAN": 19.7, "HSEsol": 22.7}, "dipole_to_add_per_unit_charge_for_the_conduction_band_in_HSE06_eV": [6.1, 8.3, 1.0, 0.0, 0.0, 0.0]}, "states": [{"charge": 1, "net_spin_μB": 1, "structure_in_HSE06": {"point_group_within_0.04_Å": "1", "in_words": "One Li has 4 O at 1.93 to 2.03 Å, and lies on a site of Zn, which in the perfect crystal has 5 neighbours at a mean 2.06 Å. One Ga has 4 O at 1.86 to 1.95 Å and 1 O at 2.17 Å, and lies on a site of Zn, which in the perfect crystal has 5 neighbours at a mean 2.06 Å. The largest moments, in μB, are 0.79 on O.", "nearest_atoms_Å": ["Ga -0.92 0.05 -1.32", "Li 0.92 -0.05 1.34", "O -1.89 1.63 -1.13", "O -1.89 -1.53 -1.14", "O 0.98 0.11 -1.12", "O 0.91 0.06 3.26", "O 1.98 -1.58 0.82", "O -0.85 0.04 -3.27", "O 2.00 1.65 1.15", "O -1.05 0.04 0.85"]}, "Bader_charges_and_volumes_in_HSE06": "Li +0.90 e and 3.0 Å³; Ga +2.00 e and 8.0 Å³; the perfect host's Ga +1.99 e and 8.0 Å³; the perfect host's In +1.98 e and 11.6 Å³; the perfect host's O -1.33 e and 13.1 Å³; the perfect host's Zn +1.35 e and 9.8 Å³", "elastic_dipole_eV": {"HSE06": [-2.5, -5.6, 2.6, 0.4, 2.0, -0.2], "DD-r²SCAN": [-2.8, -5.9, 3.3, 0.3, 1.9, -0.2], "HSEsol": [-2.5, -5.7, 2.9, 0.5, 2.1, -0.2]}, "relaxation_volume_Å3": {"HSE06": -0.5, "DD-r²SCAN": -0.5, "HSEsol": -0.6}, "relaxation_volume_with_the_Fermi_level_at_the_conduction_band_Å3": {"HSE06": 3.2, "DD-r²SCAN": 3.2, "HSEsol": 3.0}, "slopes_of_the_formation_energy": {"meV_per_%_of_biaxial_strain": {"(0 0 1)": {"HSE06": 114, "DD-r²SCAN": 125, "HSEsol": 115}}, "meV_per_%_of_strain_under_uniaxial_stress": {"[1 0 0]": {"HSE06": 22, "DD-r²SCAN": 23, "HSEsol": 20}}}}, {"charge": 0, "net_spin_μB": 0, "structure_in_HSE06": {"point_group_within_0.1_Å": "m", "in_words": "One Li has 4 O at 1.94 to 2.10 Å, and lies on a site of Zn, which in the perfect crystal has 5 neighbours at a mean 2.06 Å. One Ga has 4 O at 1.87 to 1.95 Å and 1 O at 2.16 Å, and lies on a site of Zn, which in the perfect crystal has 5 neighbours at a mean 2.06 Å.", "nearest_atoms_Å": ["Ga -0.96 0.00 -1.30", "Li 0.96 0.00 1.32", "O -1.93 -1.59 -1.12", "O -1.93 1.59 -1.12", "O 0.92 0.00 -1.16", "O 0.87 0.00 3.27", "O -0.92 0.00 -3.25", "O 1.95 -1.63 0.83", "O 1.96 1.63 0.82", "O -1.09 0.00 0.85"]}, "Bader_charges_and_volumes_in_HSE06": "Li +0.90 e and 3.1 Å³; Ga +2.00 e and 8.0 Å³", "elastic_dipole_eV": {"HSE06": [-5.0, -4.9, -5.2, 0.0, 0.8, 0.0], "DD-r²SCAN": [-5.4, -5.2, -5.3, 0.0, 0.8, 0.0], "r²SCAN": [-4.8, -4.6, -5.0, 0.0, 0.7, 0.0], "HSEsol": [-5.0, -4.9, -5.2, 0.0, 0.7, 0.0]}, "relaxation_volume_Å3": {"HSE06": -4.8, "DD-r²SCAN": -4.5, "r²SCAN": -4.4, "HSEsol": -4.3}, "slopes_of_the_formation_energy": {"meV_per_%_of_biaxial_strain": {"(0 0 1)": {"HSE06": 31, "DD-r²SCAN": 40, "r²SCAN": 33, "HSEsol": 34}}, "meV_per_%_of_strain_under_uniaxial_stress": {"[1 0 0]": {"HSE06": 12, "DD-r²SCAN": 15, "r²SCAN": 13, "HSEsol": 13}}}}], "levels": [{"transition": "(+1/0)", "above_the_valence_band_eV": {"HSE06": 0.3, "DD-r²SCAN": 0.87, "HSEsol": 0.14}, "growth_of_its_distance_from_the_valence_band_meV_per_GPa": {"HSE06": -26, "DD-r²SCAN": -25, "HSEsol": -23}, "growth_of_its_distance_from_the_conduction_band_meV_per_GPa": {"HSE06": 50, "DD-r²SCAN": 48, "HSEsol": 46}}], "agreement_of_the_methods": "Each of the defect's volumes and slopes has 3 to 4 methods. Of the 8 that aren't close to zero, they agree on every sign, and their range is a median 11% of the largest size. They agree on the order of the charges' volumes.", "series_in_HSE06": {"hydrostatic_pressure": {"volume_change_%": [-1.5, 0.0, 1.5], "pressure_GPa": [2.68, 0.0, -2.45], "band_gap_eV": [3.092, 3.032, 2.974], "charge_+1": {"change_in_formation_energy_meV": [-13, 0, 5], "the_same_at_the_conduction_band_meV": [46, 0, -53], "mean_distance_from_Li_to_its_4_nearest_O_Å": [1.956, 1.978, 2.0], "mean_distance_from_Ga_to_its_4_nearest_O_Å": [1.89, 1.897, 1.903]}, "charge_0": {"change_in_formation_energy_meV": [-81, 0, 71], "mean_distance_from_Li_to_its_4_nearest_O_Å": [1.973, 1.996, 2.019], "mean_distance_from_Ga_to_its_4_nearest_O_Å": [1.886, 1.893, 1.9]}, "(+1/0)_above_the_valence_band_eV": [0.228, 0.296, 0.362]}, "biaxial_strain_on_(0 0 1)": {"strain_%": [-2.0, -1.0, 0.0, 1.0, 2.0], "stress_GPa": [-5.47, -2.64, 0.0, 2.47, 4.77], "volume_change_per_unit_strain": 0.71, "band_gap_eV": [3.303, 3.166, 3.032, 2.904, 2.783], "rise_of_the_valence_top_beyond_its_mean_slope_meV": [0, 0, 0, -1, -5], "charge_+1": {"change_in_formation_energy_meV": [-229, -114, 0, 107, 202], "the_same_at_the_conduction_band_meV": [41, 19, 0, -21, -47], "mean_distance_from_Li_to_its_4_nearest_O_Å": [1.944, 1.962, 1.978, 1.994, 2.009], "mean_distance_from_Ga_to_its_4_nearest_O_Å": [1.874, 1.886, 1.897, 1.908, 1.917]}, "charge_0": {"change_in_formation_energy_meV": [-74, -34, 0, 27, 45], "mean_distance_from_Li_to_its_4_nearest_O_Å": [1.965, 1.981, 1.996, 2.01, 2.023], "mean_distance_from_Ga_to_its_4_nearest_O_Å": [1.871, 1.883, 1.893, 1.904, 1.913]}, "(+1/0)_above_the_valence_band_eV": [0.452, 0.376, 0.296, 0.216, 0.139]}, "uniaxial_stress_along_[1 0 0]": {"strain_%": [-1.0, 0.0, 1.0], "stress_GPa": [-1.73, 0.0, 1.7], "volume_change_per_unit_strain": 0.24, "band_gap_eV": [3.063, 3.032, 3.002], "charge_+1": {"change_in_formation_energy_meV": [-22, 0, 20], "the_same_at_the_conduction_band_meV": [8, 0, -11], "mean_distance_from_Li_to_its_4_nearest_O_Å": [1.97, 1.978, 1.986], "mean_distance_from_Ga_to_its_4_nearest_O_Å": [1.893, 1.897, 1.902]}, "charge_0": {"change_in_formation_energy_meV": [-13, 0, 12], "mean_distance_from_Li_to_its_4_nearest_O_Å": [1.989, 1.996, 2.002], "mean_distance_from_Ga_to_its_4_nearest_O_Å": [1.889, 1.893, 1.898]}, "(+1/0)_above_the_valence_band_eV": [0.306, 0.296, 0.288]}}, "run_times": ["HSE06 relaxation and search for lower states of the perfect supercell, in the DFT code (168 atoms): 39 s on one H100.", "HSE06 relaxation and search for lower states, in the DFT code, 2 runs (168 atoms): 29 to 46 s each on one H200.", "HSE06 relaxations and searches for lower states under strain of the perfect supercell, in the DFT code, 3 runs (168 atoms): 62 to 110 s each on one H200.", "HSE06 relaxations and searches for lower states under strain, in the DFT code, 2 runs (168 atoms): 185 to 234 s each on one H200.", "DD-r²SCAN relaxation and search for lower states of the perfect supercell, in the DFT code (168 atoms): 48 s on one H200.", "DD-r²SCAN relaxation and search for lower states, in the DFT code, 2 runs (168 atoms): 43 to 53 s each on one H200.", "r²SCAN relaxation and search for lower states of the perfect supercell, in the DFT code (168 atoms): 88 s on 16 vCPUs (AMD EPYC).", "r²SCAN relaxation and search for lower states, in the DFT code, 2 runs (168 atoms): 97 to 522 s each on 16 vCPUs (AMD EPYC, Intel Xeon).", "HSEsol relaxation and search for lower states of the perfect supercell, in the DFT code (168 atoms): 53 s on one H200.", "HSEsol relaxation and search for lower states, in the DFT code, 2 runs (168 atoms): 43 to 49 s each on one H200."]}